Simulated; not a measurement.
{"formula": "Fr6Te2Se", "space_group": "Immm", "property": "relaxed structure and formation energy", "method": {"name": "r²SCAN+rVV10", "program": "dft", "known_error": "On compounds with a large volume per atom in our tests, it missed measured formation enthalpies by 0.06 eV per atom and volumes by 1.7% on average."}, "notes": ["A learned potential took the relaxation's first steps, and DFT finished it. No distortion of lower symmetry was looked for, except any that an order of spins or orbitals brings, so the crystal may be unstable against one.", "The values with spin–orbit coupling rest on a further run, with no atom moved. All the others leave it out.", "The hull is built from a list of measured and predicted phases of these elements, in the same method. Most of those were relaxed by a learned potential and then loosely by DFT, which in a few left the potential's cell as it was.", "A label such as Fr1 counts that element's sites, in the structure's order.", "Our list of phases has no other structure of this formula, so none was compared.", "Nearly all the compounds of Fr from which the hull is built are copies of like elements' compounds, so a missing competing phase is likelier than usual.", "Francium has no stable isotope, so this crystal is radioactive.", "The gap in r²SCAN+rVV10 is typically 20 to 30% too narrow, by our tests."], "values": {"formation_energy_eV_per_atom": -1.169, "energy_above_hull_meV_per_atom": 27, "band_gap_eV": 1.58, "gap_is_direct": false, "least_direct_gap_eV": 1.71, "density_g_per_cm3": 5.37, "volume_Å3_per_atom": 57.42, "magnetic_order": "none", "formation_energy_with_spin_orbit_eV_per_atom": -1.176, "band_gap_with_spin_orbit_eV": 1.53, "least_direct_gap_with_spin_orbit_eV": 1.62, "dimensions_of_bonding": 3, "is_polar": false, "nearest_neighbours_Å": {"Fr–Se": 3.7, "Fr–Te": 3.87}, "neighbours": {"Fr1": "2 Se at 3.75 Å and 2 Te at 3.87 Å [FrSe₂Te₂ tetrahedron, angles 105 to 112°]", "Fr2": "1 Se at 3.70 Å and 3 Te (2 at 3.87 and 1 at 3.89 Å) [FrSeTe₃ tetrahedron]", "Te": "8 Fr (6 at 3.87 and 2 at 3.89 Å) [TeFr₈ cube]", "Se": "8 Fr (4 at 3.70 and 4 at 3.75 Å) [SeFr₈ cube]"}, "lowest_mixture_of_other_formulas": [{"formula": "Fr2Te", "space_group": "Pnma", "share_of_atoms": 0.667, "formation_energy_eV_per_atom": -1.177, "structure_is_by_analogy": true}, {"formula": "Fr2Se", "space_group": "Pnma", "share_of_atoms": 0.333, "formation_energy_eV_per_atom": -1.234, "structure_is_by_analogy": true}], "energy_above_that_mixture_meV_per_atom": 27}, "structure": {"cell": {"a": 6.234, "b": 8.87, "c": 18.691}, "sites": [["Fr", "4g", 0, 0.2648, 0], ["Fr", "8l", 0, 0.2421, 0.3386], ["Te", "4i", 0, 0, 0.1648], ["Se", "2c", 0.5, 0.5, 0]], "relaxed_in": "r²SCAN+rVV10", "before_relaxation": {"source": "a guess, made by putting other elements into another crystal's structure, with its cell estimated from like compounds, by learned potentials and a fit to DFT's volumes", "space_group": "Immm", "cell": {"a": 6.31, "b": 8.945, "c": 18.926}, "sites": [["Fr", "4g", 0, 0.2637, 0], ["Fr", "8l", 0, 0.243, 0.3382], ["Te", "4i", 0, 0, 0.1648], ["Se", "2c", 0.5, 0.5, 0]]}}, "notes_on_the_results": {"notes": ["The formation energy is relative to bcc Fr (a calculated form, as the solid has never been made), trigonal Te and trigonal Se.", "The relaxed crystal is itself among the listed phases, one built by analogy with a form of Cs₆Te₂Se.", "No moments survive from a start with parallel spins.", "The band gap is indirect, from the zone-boundary point k = (0, 0, 1) to Γ. The least direct gap lies at a point near k = (0, 0, 0.07). Here k is in the reciprocal axes of the conventional cell."]}, "run_times": {"relaxation_and_ground_state": ["The learned potential PET-MAD, first guess at the structure, which DFT may not use (9 atoms): 10 s on 4 vCPUs (Intel Xeon).", "r²SCAN+rVV10 single point, 2 runs (9 atoms): 56 s (16 k-points) and 1.9 min (24 k-points, spin-polarised) on 4 vCPUs (Intel Xeon).", "r²SCAN+rVV10 relaxation (9 atoms, 24 k-points, 9 steps): 6.1 min on 4 vCPUs (Intel Xeon).", "r²SCAN+rVV10 relaxation (9 atoms, 72 k-points, 2 steps): 18 s on 16 vCPUs (AMD EPYC).", "r²SCAN+rVV10 single point with band energies (9 atoms, 24 k-points, bands at 46 k-points): 33 s on 16 vCPUs (Intel Xeon).", "r²SCAN+rVV10 single point with band energies, 2 runs (9 atoms, 24 k-points): 70 s (bands at 7 k-points) and 76 s (bands at 20 k-points) on 4 vCPUs (Intel Xeon).", "r²SCAN+rVV10+SOC single point with band energies (9 atoms, 16 k-points, bands at 11 k-points): 1.7 min on 16 vCPUs (Intel Xeon).", "Together these used 86 vCPU-minutes."]}}